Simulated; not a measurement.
{"material": "amorphous Si₅₈Al₂₃Mg₁₉ oxide", "family": "silicate, aluminate and oxynitride glasses", "design": {"Al": 23, "Mg": 19, "Sr": 0, "La": 0, "Y": 0, "Sc": 0, "Ta": 0, "Ti": 0, "nitrogen": 0}, "nominal_atomic_percent": {"Si": 21.52, "Al": 8.53, "Mg": 7.05, "O": 62.89}, "method": "One small cell of this glass, which a learned potential quenched from the melt. r²SCAN in the DFT code relaxed the atoms without spin, in a cell whose volume the potential had set, and HSE06 was run on the result. A gap lies between a cell's highest filled and lowest empty levels at Γ, so tail and defect states count. The formation energy is from the elements' crystals and O₂ and N₂ molecules, with no correction. The quench is many orders of magnitude faster than any real melt's, and the glass has no hydrogen or pores, so a deposited film may be denser or lighter. This composition may crystallise or unmix when it is really melted.", "check_against_measurements": "None of these values has been checked against measurements.", "atoms_in_the_cell": {"Al": 6, "Mg": 6, "O": 49, "Si": 17}, "shows_crystalline_order": false, "formation_energy_ev_per_atom": -2.937, "r2scan_gap_ev": 4.542, "hse06_gap_ev": 5.631, "relaxation": {"converged": true, "steps": 11, "energy_change_ev": -0.091, "largest_force_left_ev_per_angstrom": 0.008}, "structure_from_the_learned_potential": {"cubic_cell_side_angstrom": 10.201, "positions_angstrom": {"Al": [[2.72, 6.477, 9.056], [8.216, 7.921, 7.542], [9.727, 9.37, 5.206], [1.68, 1.992, 8.548], [5.847, 6.486, 6.439], [2.007, 6.598, 3.333]], "Mg": [[1.721, 9.425, 0.292], [4.675, 7.135, 3.791], [1.908, 2.14, 1.892], [3.176, 2.116, 5.382], [10.035, 0.08, 2.583], [3.752, 4.191, 7.472]], "O": [[7.732, 3.665, 8.323], [0.212, 2.976, 8.667], [7.587, 2.483, 0.347], [3.503, 5.656, 3.004], [3.248, 0.387, 4.521], [4.215, 3.552, 1.517], [8.399, 6.629, 1.847], [6.205, 7.689, 5.147], [8.621, 8.393, 4.195], [2.591, 2.573, 7.216], [5.178, 3.127, 9.364], [7.916, 9.512, 6.821], [8.92, 1.683, 7.05], [10.107, 9.206, 0.944], [2.155, 0.166, 2.048], [6.462, 7.563, 7.884], [10.11, 1.844, 1.651], [0.886, 9.376, 4.04], [2.617, 2.311, 10.108], [2.771, 3.094, 3.563], [6.287, 7.819, 2.729], [1.635, 6.564, 5.021], [8.954, 7.796, 9.091], [8.557, 6.669, 6.433], [8.826, 0.167, 9.187], [9.02, 4.177, 1.768], [7.508, 8.878, 0.762], [6.835, 4.989, 5.678], [3.012, 8.13, 3.219], [3.126, 4.832, 9.647], [4.156, 7.408, 9.396], [8.924, 5.32, 4.098], [9.371, 4.168, 6.4], [0.185, 8.946, 6.81], [4.712, 3.325, 6.001], [2.694, 8.358, 6.789], [7.036, 2.404, 5.122], [6.657, 1.272, 8.331], [6.668, 10.147, 4.068], [9.148, 0.73, 4.497], [0.682, 6.019, 2.407], [7.753, 1.955, 2.723], [1.599, 7.897, 9.089], [6.33, 6.52, 0.248], [5.294, 5.518, 7.945], [2.456, 5.828, 7.436], [5.435, 4.047, 3.664], [4.205, 6.462, 5.655], [1.694, 0.151, 8.603]], "Si": [[7.118, 7.421, 1.348], [3.789, 3.47, 10.186], [7.039, 8.558, 4.098], [8.906, 9.029, 10.105], [9.362, 5.55, 2.546], [7.655, 1.25, 4.159], [8.675, 2.622, 1.559], [2.428, 9.657, 3.54], [6.751, 2.671, 9.184], [1.497, 8.927, 7.765], [9.178, 3.171, 7.67], [2.694, 6.821, 6.177], [5.561, 6.741, 9.02], [8.044, 0.57, 7.817], [8.536, 5.303, 5.643], [3.93, 4.086, 3.014], [5.996, 3.624, 5.128]]}}, "structure_relaxed_by_dft": {"cubic_cell_side_angstrom": 10.201, "positions_angstrom": {"Al": [[2.665, 6.459, 9.04], [8.122, 7.931, 7.596], [9.798, 9.326, 5.149], [1.668, 2.0, 8.498], [5.817, 6.484, 6.46], [2.011, 6.612, 3.339]], "Mg": [[1.711, 9.469, 0.252], [4.688, 7.123, 3.793], [2.046, 2.159, 1.88], [3.233, 2.035, 5.418], [10.108, 0.153, 2.544], [3.71, 4.205, 7.397]], "O": [[7.723, 3.705, 8.304], [0.212, 3.0, 8.616], [7.705, 2.567, 0.337], [3.489, 5.636, 3.026], [3.266, 0.33, 4.514], [3.941, 3.448, 1.57], [8.429, 6.637, 1.792], [6.172, 7.693, 5.165], [8.632, 8.34, 4.242], [2.599, 2.57, 7.184], [5.233, 3.195, 9.499], [7.825, 9.524, 6.91], [8.869, 1.692, 7.064], [10.115, 9.223, 0.947], [2.203, 0.166, 2.014], [6.375, 7.56, 7.915], [0.031, 1.904, 1.601], [0.917, 9.339, 3.96], [2.634, 2.275, 10.026], [2.776, 3.076, 3.707], [6.32, 7.783, 2.748], [1.623, 6.592, 5.017], [8.928, 7.819, 9.109], [8.482, 6.659, 6.507], [8.816, 0.208, 9.227], [9.057, 4.168, 1.898], [7.51, 8.9, 0.791], [6.813, 4.984, 5.653], [3.041, 8.115, 3.179], [3.116, 4.816, 9.624], [4.097, 7.366, 9.442], [8.923, 5.448, 4.123], [9.361, 4.168, 6.363], [0.191, 8.971, 6.772], [4.761, 3.291, 5.993], [2.688, 8.353, 6.792], [7.075, 2.411, 5.004], [6.645, 1.319, 8.413], [6.703, 10.121, 4.062], [9.198, 0.697, 4.492], [0.696, 6.053, 2.395], [7.875, 1.805, 2.637], [1.563, 7.903, 9.08], [6.311, 6.54, 0.254], [5.247, 5.501, 7.949], [2.418, 5.819, 7.42], [5.422, 4.027, 3.616], [4.18, 6.429, 5.657], [1.657, 0.155, 8.564]], "Si": [[7.128, 7.431, 1.341], [3.764, 3.456, 10.177], [7.058, 8.532, 4.125], [8.896, 9.059, 10.121], [9.372, 5.591, 2.569], [7.71, 1.209, 4.118], [8.773, 2.628, 1.558], [2.465, 9.641, 3.497], [6.786, 2.725, 9.227], [1.479, 8.925, 7.749], [9.156, 3.187, 7.644], [2.679, 6.826, 6.18], [5.503, 6.717, 9.041], [8.008, 0.592, 7.867], [8.51, 5.332, 5.657], [3.877, 4.062, 3.076], [6.007, 3.611, 5.082]]}}, "run_times": ["a learned potential's quench at 7 K/ps in LAMMPS, 4 melts to a run, 4 runs (399 atoms): 3,526 to 3,599 s each on 4 vCPUs (AMD EPYC).", "a learned potential's quench of 6 small cells in LAMMPS (78 atoms): 188 s on 4 vCPUs (AMD EPYC).", "r²SCAN relaxation, 6 runs (78 to 81 atoms): 26 to 82 s each on 16 vCPUs (Intel Xeon).", "r²SCAN single point, 6 runs (78 to 81 atoms): 6 to 16 s each on 16 vCPUs (Intel Xeon).", "HSE06 single point, 6 runs (78 to 81 atoms): 19 to 39 s each on 16 vCPUs (Intel Xeon)."]}